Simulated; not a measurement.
{"reaction": "GeCl4 + SiCl2 → GeCl3SiCl3", "what": "Insertion in the gas: SiCl2 inserts into the Ge–Cl bond.", "about": "One reaction of two uncharged molecules in the gas. The first is a precursor for atomic layer or chemical vapour deposition, a fragment of one or the product of its earlier exchanges, and the other a co-reactant, etchant, by-product or radical that it may meet. Such reactions run where doses overlap, and are only analogues of those on a surface. The reaction was listed by rule, so the same pair may react faster in another way, and its molecules may never have been made. Each is taken as a monomer, though some, such as BH3 and many of Al's, dimerise. Formulas show which atoms are joined, and no multiple bonds.", "method": {"program": "PySCF 2.15.1, in Gaussian basis sets with density fitting. Elements beyond Kr have scalar-relativistic core potentials, and lighter ones no relativity.", "search": "The learned potential OrbMol-v2 searched each molecule's shapes, conformers and spins. It sought the path from random guesses with the bonds half made, and by drawing the free molecules together, and followed each saddle down on both sides. Isomers of one complex are taken to interconvert freely.", "structures": "The lowest few forms of each molecule and the lowest path's saddles were relaxed in ωB97X-D3(BJ), in def2-TZVP with def2-SVP on C and H. So were that path's intermediates, and the reactants' complex and the deepest one where the potential binds them by over 34 kJ/mol, in one whole spin. That functional also gave the harmonic vibrations (by finite differences), the dipoles, the Mayer bond orders and the Hirshfeld charges, whose free atoms are spherical, spin-restricted Hartree–Fock ones.", "energies": "Single points on those structures in def2-TZVPD, with no counterpoise correction. ωB97M-V is the main method, and each molecule has the spin that is lowest in it. Open shells are unrestricted, and so is a singlet saddle, pair's complex or molecule with a partly filled d shell, where ωB97X-D3(BJ) finds that lower. Those states were tested for stability only in that functional, from which the others start. The d⁰ molecules of Cr, Ru and Os were tested too, unless a doubt says otherwise, but are taken as open shells only where all four functionals prefer that by 8 kJ/mol or more, since exact exchange favours it. Other singlet molecules are restricted and untested. r²SCAN has no exact exchange, and usually puts barriers too low. Spin–orbit coupling is left out, but for the levels of free O, OH and halogen atoms, which are from separate first-order PBE0 runs in our DFT code.", "CCSD(T)": "On restricted Hartree–Fock orbitals with a frozen core, in def2-TZVPP, plus MP2's change on going to def2-QZVPP. It isn't extrapolated to a complete basis. Transition metals' outer s and p shells, and the d shells of Ga to Br and In to I, are correlated in these valence bases with no counterpoise correction, which overbinds their saddles and complexes (by up to 26 kJ/mol, or 39%, in a few tests in MP2).", "thermal_terms": "Ideal gases at 1 bar, of rigid rotors with unscaled harmonic vibrations, each in one conformer. The entropy of modes under about 100 cm⁻¹ is damped by Grimme's formula. All the methods share these terms.", "rates": "Transition-state theory from the free reactants over each saddle, with Eckart's tunnelling. That is in series with their meeting, as hard spheres 5 Å across, and with the products' parting, by detailed balance with such a meeting (or for a single product, with its falling apart at kT/h). They're forward rates, in the limit of high pressure, with any complex in a steady state. An error of 10 kJ/mol changes one eightfold at 300 °C. The shared entropies' error can be tenfold too, and isn't in the spread."}, "known_errors": ["Against measurements on small molecules, ωB97M-V missed three of our five marks. Its reaction enthalpies are off by 7 kJ/mol on average (8%) in 27 cases with no transition metal, which passed, and by 20 (24%) in 14 with one, which missed. Its 16 rates of abstraction are off threefold on average, which passed. Its 12 other rates are off twentyfold, and their changes between like cases by 106%, which missed. The worst are its only two of transition metals: Ti(NMe2)4 with NH3 is ten million times too slow, for no known reason, and Fe(CO)4 with H2, which changes spin, 20,000 times too fast. Its 20 activation energies are off by 7 kJ/mol (42%), which missed. In that order CCSD(T), which lacks that Ti case, is off by 6%, 16%, elevenfold, eightfold and 21%. Four more cases have no calculated rate. Nearly all the rates are of silanes and germanes, and none is of Mo, W, Ru, Rh or Ir, nor of an exchange between centres, a silylation, an addition to an oxo or a transfer of O.", "In 47 random cases with a rate, most of them small, a separate search from other random starts gave one over ten times higher in 1 (2%), by 300,000 times, and over ten times lower in 2.", "DFT refines only the potential's lowest saddle for a stage, unless that fails. "], "molecules": {"GeCl4": {"spin": "singlet", "reacting_bonds": ["Ge–Cl 2.11 Å, order 1.12"], "charges_e": ["Ge +0.42"], "dipole_D": 0.0, "symmetry_number": 12}, "SiCl2": {"spin": "singlet", "dipole_D": 0.89, "symmetry_number": 2}, "GeCl3SiCl3": {"spin": "singlet", "reacting_bonds": ["Ge–Si 2.35 Å, order 0.85", "Si–Cl 2.02 Å, order 1.26"], "charges_e": ["Ge +0.31", "Si +0.27"], "dipole_D": 1.4, "symmetry_number": 3}}, "the_parted_bond_in_the_product": "Ge–Cl 3.55 Å, order 0.02", "reaction_enthalpy_at_298_K_kJ_mol": {"ωB97M-V": -176.1, "PW6B95-D3(BJ)": -183.9, "PBE0-D3(BJ)": -199.4, "r²SCAN-D4": -201.0, "CCSD(T)": -185.1, "range": "24.9 kJ/mol, 13% of their mean size", "signs": "agree"}, "of_which_zero_point_kJ_mol": 6.0, "reaction_entropy_at_298_K_J_mol_K": -163.2, "ωB97M-V_reaction_free_energy_at_1_bar_kJ_mol": {"100 °C": -114.1, "200 °C": -96.3, "300 °C": -78.4, "400 °C": -60.5}, "paths": [{"whole_spin": "singlet", "tries": 192, "path": "The lowest found. A lower one may exist.", "stages": [{"saddle_between": "the reactants' complex and the product, by descents in DFT", "imaginary_mode_cm-1": "219i", "enthalpy_over_the_free_reactants_at_298_K_kJ_mol": {"ωB97M-V": 38.1, "PW6B95-D3(BJ)": 25.2, "PBE0-D3(BJ)": 15.0, "r²SCAN-D4": 13.3, "CCSD(T)": 41.7, "range": "28.4 kJ/mol, 107% of their mean size", "signs": "agree"}, "of_which_zero_point_kJ_mol": 2.1, "entropy_at_298_K_J_mol_K": -160.4, "parting": ["Ge–Cl 2.26 Å, order 0.73"], "forming": ["Ge–Si 2.62 Å, order 0.55", "Si–Cl 2.55 Å, order 0.47"], "charge_on_the_first_reactants_atoms_e": -0.05, "structure_Å": "Cl 0.00 0.00 0.00; Ge -0.94 -0.38 2.02; Cl -3.01 0.10 2.22; Cl 0.33 -0.26 3.72; Cl -1.06 -2.51 1.76; Cl -1.47 3.22 0.07; Si -0.39 2.11 1.39; Cl 1.48 2.90 1.40"}]}], "rates": {"°C": [100, 200, 300, 400], "log10_rate_constant_cm3_per_molecule_and_s": {"ωB97M-V": [-20.2, -19.1, -18.3, -17.7], "PW6B95-D3(BJ)": [-18.4, -17.6, -17.1, -16.7], "PBE0-D3(BJ)": [-17.0, -16.5, -16.2, -15.9], "r²SCAN-D4": [-16.8, -16.3, -16.0, -15.8], "CCSD(T)": [-20.7, -19.5, -18.6, -18.0], "range": [3.9, 3.2, 2.6, 2.2]}, "ωB97M-V_log10_chance_per_collision": [-10.7, -9.5, -8.8, -8.3], "ωB97M-V_limited_at_300_°C_by": "a saddle", "ωB97M-V_tunnelling_factor_at_the_highest_saddle": [1.0, 1.0, 1.0, 1.0]}, "doubts": ["A single product has to lose its energy in collisions, so at a reactor's low pressure the rate can be far lower, or the product may fall apart in another way."], "run_times": ["search over shapes, conformers and spins, with the learned potential OrbMol-v2, 3 runs (3 to 8 atoms): 10 to 15 s each on 4 vCPUs (AMD EPYC).", "ωB97X-D3(BJ) relaxations and vibrations, and single points in four functionals, in PySCF (5 atoms): 176 s on 8 vCPUs (AMD EPYC).", "ωB97X-D3(BJ) relaxations and vibrations, and single points in four functionals, in PySCF (3 atoms): 74 s on 4 vCPUs (AMD EPYC).", "ωB97X-D3(BJ) relaxations and vibrations, and single points in four functionals, in PySCF (8 atoms): 490 s on 16 vCPUs (AMD EPYC).", "search for a reaction's path, with the learned potential OrbMol-v2, 2 runs (8 atoms): 140 to 356 s each on 16 vCPUs (AMD EPYC).", "ωB97X-D3(BJ) saddle search and vibrations, and single points in four functionals, in PySCF (8 atoms): 1,359 s on 16 vCPUs (AMD EPYC).", "CCSD(T) in a triple-zeta basis, and MP2 in that and a quadruple-zeta one, in PySCF, 2 runs (8 atoms): 1,844 to 1,913 s each on 16 vCPUs (AMD EPYC).", "CCSD(T) in a triple-zeta basis, and MP2 in that and a quadruple-zeta one, in PySCF (5 atoms): 247 s on 8 vCPUs (AMD EPYC).", "CCSD(T) in a triple-zeta basis, and MP2 in that and a quadruple-zeta one, in PySCF (3 atoms): 32 s on 4 vCPUs (AMD EPYC)."]}